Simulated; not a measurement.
{"formula": "Gd5In3O", "space_group": "I4/mcm", "property": "a calculation that gave no result", "of": {"calculation": "the Raman spectrum"}, "method": {"name": "the Raman spectrum, for the crystal as relaxed in r²SCAN", "program": "dft"}, "notes": ["The remaining notes are on the crystal's structure and ground state.", "r²SCAN can choose the wrong magnetic order in a metal."], "caution": "The crystal's structure or ground state is in some doubt; see the notes after the results.", "structure": {"cell": {"a": 8.217, "c": 14.377}, "sites": [["Gd", "4c", 0, 0, 0], ["Gd", "16l", 0.1541, 0.6541, 0.155], ["In", "4a", 0, 0, 0.25], ["In", "8h", 0.3677, 0.8677, 0], ["O", "4b", 0, 0.5, 0.25]], "relaxed_in": "r²SCAN", "starting_structure": "a guess, made by putting other elements into another crystal's structure, and relaxing or resizing it with learned potentials"}, "ground_state": {"method": "r²SCAN", "program": "dft", "energy_above_hull_meV_per_atom": 0, "magnetic_order": "antiferromagnetic"}, "notes_on_the_results": {"notes": ["It was stopped before it finished.", "The remaining notes are on the crystal's structure and ground state.", "In its magnetic order, a distortion shifts atoms by up to 0.01 Å, which is averaged out in the structure that is given."]}, "run_times": {"this_calculation": ["r²SCAN finite-difference Γ-point phonons with their ground state, unfinished (36 atoms, 100 k-points, spin-polarised): 20 h on 16 vCPUs (Intel Xeon)."]}}